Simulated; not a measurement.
{"formula": "BaMg13", "space_group": "Fm-3c", "property": "orbital make-up of the electronic states", "method": {"name": "r²SCAN, with Löwdin's projections of the states", "program": "our DFT code", "known_error": "In our tests on 61 crystals, our DFT code and VASP agreed within 0.05 eV on a centre and 1 point on a share nine times in ten, but another choice of orbitals often changes a share by 10 to 60% of itself, and typically moves a centre by 0.1 eV, or by 0.3 for an early metal's d and 0.7 for a metal's p."}, "notes": ["Our DFT code projects the states on free atoms' orbitals, made orthogonal by Löwdin's method, and our own script averages over energy, so counts and shares are approximate.", "A shell's centre is the mean energy of the middle 80% of its filled states, over all its element's atoms, and its marks are the means around their 10% and 90% points. Its count includes its share of the bonds, so a formally empty shell has one too.", "Energies are from the Fermi level, and states are counted down to −17 eV. A shell may have gaps between its marks, so its centre is a mean and needn't be a level. Weight in a distant band can pull a mark far out, and the centre too.", "Densities of states are of both spins, and are converged to about 5%, except beside narrow peaks and in dips. Those at the Fermi level are averaged over about 0.1 eV, so beside a steep edge they take in its tail.", "The empty d shell of Ba is projected on for the shares, and not for the counts.", "The d shell of Ba is wide enough to take in part of the neighbours' states, so its weight at the Fermi level can be too high.", "These states are calculated without spin–orbit coupling, which would split Ba 5p."], "caution": "Some of these results are doubtful; see the notes after them.", "values": {"filled_shells": {"Ba 5p": {"electrons_per_atom": 6.0, "centre_eV": -14.26, "lower_mark_eV": -14.3, "upper_mark_eV": -14.2}}, "states_at_the_fermi_level_per_eV_per_atom": 0.29, "mean_states_per_eV_per_atom_in_ranges_from_the_fermi_level": {"−1.5 to 0 eV": 0.44, "−0.3 to 0 eV": 0.24, "0 to 0.3 eV": 0.41, "0 to 1.5 eV": 0.44}, "shares_at_the_fermi_level_percent": {"Ba 5d": 25, "the rest": 75}, "states_at_the_fermi_level_per_eV_per_atom_of_its_element": {"Ba 5d": 1.01}}, "structure": {"cell": {"a": 14.287}, "sites": [["Ba", "8a", 0.25, 0.25, 0.25], ["Mg", "8b", 0, 0, 0], ["Mg", "96i", 0, 0.1172, 0.1789]], "relaxed_in": "r²SCAN", "starting_structure": "a guess, made by putting other elements into another crystal's structure, and relaxing or resizing it with learned potentials"}, "ground_state": {"method": "r²SCAN", "program": "our DFT code", "energy_above_hull_meV_per_atom": 0, "magnetic_order": "none"}, "notes_on_the_results": {"notes": ["Within 1.5 eV of the Fermi level the density of states, per eV and atom and averaged over about 0.1 eV, is highest (0.62) at −0.65 eV. It stays above half of that from −2.68 to −0.28 eV, which reaches beyond those 1.5 eV. Within 1.5 eV of the Fermi level it is lowest (0.22) at −0.15 eV.", "The rest of the states lies in shells that aren't named, such as most elements' outer s, or in no orbital, as between the atoms. At the Fermi level it is so large that the named shells are a poor description. Most metals' empty p shells aren't projected on, so their neighbours' counts and shares take in part of that weight."]}, "run_times": {"this_property": ["Our DFT code, r²SCAN single point with density of states, 2 runs (28 atoms, 5×5×5 k-mesh, 8×8×8 k-mesh for the density of states): 26 to 34 s each on 16 vCPUs (AMD EPYC).", "Of these, the runs added for the analysis of the shells (methods run: r²SCAN) used 9.1 vCPU-minutes.", "Of these, the runs added for the analysis of the Fermi level (methods run: r²SCAN) used 6.9 vCPU-minutes.", "A calculation may also rest on runs that weren't added for it."]}}